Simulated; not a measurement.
{"formula": "K8SrPo6", "space_group": "I-42m", "property": "relaxed structure and formation energy", "method": {"name": "r²SCAN+rVV10", "program": "our DFT code", "known_error": "On compounds with a large volume per atom in our tests, it missed measured formation enthalpies by 0.06 eV per atom and volumes by 1.7% on average."}, "notes": ["A learned potential took the relaxation's first steps, and DFT finished it. No distortion of lower symmetry was looked for, except any that an order of spins or orbitals brings, so the crystal may be unstable against one.", "The values with spin–orbit coupling rest on a further run, with no atom moved. All the others leave it out. In our tests on six compounds, our DFT code and VASP differed by 0.01 eV per atom on average in the coupling's effect on the formation energy.", "The hull is built from a list of measured and predicted phases of these elements, in the same method. Most of those were relaxed by a learned potential and then loosely by DFT, which in a few left the potential's cell as it was.", "Without spin–orbit coupling, which lowers free atoms of Tl, Pb, Bi and Po, the cohesive energy is too high.", "The density takes Po's mass number as 209.", "A label such as Po1 counts that element's sites, in the structure's order.", "Our list of phases has no other structure of this formula, so none was compared.", "Nearly all the compounds of Po from which the hull is built are copies of like elements' compounds, so a missing competing phase is likelier than usual.", "Polonium has no stable isotope, so this crystal is radioactive."], "values": {"formation_energy_eV_per_atom": -1.113, "energy_above_hull_meV_per_atom": 14, "cohesive_energy_eV_per_atom": 2.71, "band_gap_eV": 0.0, "states_at_fermi_level_per_eV_per_atom": null, "unenhanced_sommerfeld_coefficient_mJ_per_K2_per_mol_of_atoms": null, "density_g_per_cm3": 4.56, "volume_Å3_per_atom": 40.19, "magnetic_order": "none", "formation_energy_with_spin_orbit_eV_per_atom": -1.041, "band_gap_with_spin_orbit_eV": 0.0, "states_at_fermi_level_with_spin_orbit_per_eV_per_atom": null, "dimensions_of_bonding": 3, "is_polar": false, "nearest_neighbours_Å": {"Po–Po": 3.18, "Sr–Po": 3.32, "K–Po": 3.63}, "neighbours": {"K": "6 Po at 3.63 to 3.74 Å, 5 K at 3.68 to 4.13 Å and 1 Sr at 4.33 Å", "Sr": "4 Po at 3.32 Å and 8 K at 4.33 Å", "Po1": "2 Po at 3.18 Å (180° apart) and 8 K (4 at 3.63 and 4 at 3.69 Å)", "Po2": "1 Sr at 3.32 Å and 8 K (4 at 3.70, 2 at 3.73 and 2 at 3.74 Å)"}, "lowest_mixture_of_other_formulas": [{"formula": "K5Po3", "space_group": "I4/mcm", "share_of_atoms": 0.8, "formation_energy_eV_per_atom": -1.041, "structure_is_by_analogy": true}, {"formula": "SrPo", "space_group": "Fm-3m", "share_of_atoms": 0.133, "formation_energy_eV_per_atom": -1.764}, {"formula": "KPo", "space_group": "Pbam", "share_of_atoms": 0.067, "formation_energy_eV_per_atom": -0.887, "structure_is_by_analogy": true}], "energy_above_that_mixture_meV_per_atom": 14}, "structure": {"cell": {"a": 13.761, "c": 6.366}, "sites": [["K", "16j", 0.088, 0.277, 0.2611], ["Sr", "2a", 0, 0, 0], ["Po", "4c", 0, 0.5, 0], ["Po", "8i", 0.1523, 0.1523, 0.7644]], "relaxed_in": "r²SCAN+rVV10", "before_relaxation": {"source": "a guess, made by putting other elements into another crystal's structure, with its cell estimated from like compounds, by learned potentials and a fit to DFT's volumes", "space_group": "I-42m", "cell": {"a": 13.882, "c": 6.426}, "sites": [["K", "16j", 0.0875, 0.2775, 0.2665], ["Sr", "2a", 0, 0, 0], ["Po", "4c", 0, 0.5, 0], ["Po", "8i", 0.1536, 0.1536, 0.7756]]}}, "notes_on_the_results": {"notes": ["The formation energy is relative to bcc K, fcc Sr (ferromagnetic in r²SCAN+rVV10, unlike the real metal; the moments lower that metal by about 8 meV per Sr atom) and simple cubic Po.", "The relaxed crystal is itself among the listed phases, one built by analogy with a form of K₈SrTe₆.", "No moments survive from a start with parallel spins.", "With spin–orbit coupling it has no gap, as the last band that the electrons could fill and the next overlap by at least 0.20 eV. Without it there is none, as they overlap by at least 0.15 eV. The two overlaps come from different k-points, so a change in them needn't all be the coupling's.", "No value is given for the states at the Fermi level with spin–orbit coupling, since the k-mesh may be too coarse for them.", "No value is given for the states at the Fermi level or the Sommerfeld coefficient, since the states vary too steeply with energy there for an average to describe them."]}, "run_times": {"relaxation_and_ground_state": ["The learned potential PET-MAD, first guess at the structure, which DFT may not use (15 atoms): 11 s on 4 vCPUs (AMD EPYC).", "Our DFT code, r²SCAN+rVV10 single point, 2 runs (15 atoms): 79 s (81 k-points, light settings) and 3.0 min (24 k-points, spin-polarised) on 4 vCPUs (Intel Xeon).", "Our DFT code, r²SCAN+rVV10 single point (15 atoms, 81 k-points, spin-polarised, light settings): 75 s on 16 vCPUs (Intel Xeon).", "Our DFT code, r²SCAN+rVV10 relaxation, 2 runs (15 atoms): 2.8 min (160 k-points, 5 steps) and 8.9 min (81 k-points, 11 steps) on 16 vCPUs (Intel Xeon).", "Our DFT code, r²SCAN+rVV10 single point with band energies (15 atoms, 81 k-points, bands at 67 k-points): 1.9 min on 16 vCPUs (Intel Xeon).", "Our DFT code, r²SCAN+rVV10 single point with density of states (15 atoms, 45 k-points, 360-point k-mesh for the density of states): 52 s on 16 vCPUs (Intel Xeon).", "Our DFT code, r²SCAN+rVV10+SOC single point with density of states (15 atoms, 45 k-points, 360-point k-mesh for the density of states): 7.1 min on 16 vCPUs (Intel Xeon).", "Our DFT code, r²SCAN+rVV10+SOC single point with band energies (15 atoms, 45 k-points, bands at 9 k-points): 2.3 min on 16 vCPUs (Intel Xeon).", "Together these used 7.0 vCPU-hours."]}}